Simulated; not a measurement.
{"material": "R-3m Sr₂NI(10-14) on I4/mmm Ba₄As₂O(101)", "family": "junctions of semiconductors and insulators", "design": {"substrate": "Ba4As2O", "film": "Sr2NI", "fit": 1}, "method": "One abrupt interface between two stoichiometric slabs in vacuum, at 0 K, with the film strained to the substrate. Indices are on the axes of each space group's standard setting. Each crystal was relaxed beforehand in r²SCAN+rVV10 in VASP. The learned potential PET-MAD ranked its faces and endings, and with D3 chose the arrangement, and but for magnetic metals and some other magnets set the film's thinning and inner displacements and each slab's far face, which DFT holds as they are. r²SCAN+rVV10 in our DFT code (PAW, 480 eV, dipole correction) relaxed up to 6 Å on each side of the interface, and the same atoms of each slab alone, for up to three pairs of endings. The values are those of the pair with the highest work of separation less the cost of its two cuts, which is the potential's less what the bare slabs gain in DFT. Band edges are those of the unstrained bulk crystals in HSE06, plus any spin–orbit shift from r²SCAN in VASP, lined up by the atoms' potentials in each slab's middle, and followed to the interface along any field there.", "check_against_measurements": {"summary": "The valence offsets were compared with published measurements on 103 pairs, whatever face was measured, and the conduction offsets on 40, many of them derived from measured gaps. They were 0.91 and 0.93 eV off (root mean square). Half of the valence offsets were within 0.38 eV, but 19 missed by over 1 eV, and the worst by 3.9 eV. Sorted afterwards, those with a face that is said to be made neutral by a partly filled plane, or with a warning of a field, did no better than predicting no change, and those with a gap of over 6 eV were about 1.2 eV off. The work and the dipole are unchecked. About a fifth of the library was added after this comparison: most of its magnets, ordered alloys and semimetals, every crystal of over 24 atoms, and those with Pr, Nd or a noble gas.", "properties": {"valence offset": {"bar": "missed, with a mean error in a change of 0.92 eV, against a bar of 0.35 and 1.76 for predicting no change", "least_change_taken_as_resolved": "0.95 eV"}, "conduction offset": {"bar": "missed, with a mean error in a change of 0.70 eV, against a bar of 0.35 and 1.42 for predicting no change", "least_change_taken_as_resolved": "0.95 eV"}}}, "known_limit": "Our DFT code often warns that a k-mesh, which is shifted off Γ, lacks the crystal's symmetry. For 107 bulk crystals with that warning, the HSE06 gaps were within 0.1 eV of VASP's. Its effect on the slabs is untested.", "warnings": ["Nothing tests how far the two crystals would react in time, or whether this interface could be grown. Other faces, endings or oxygen contents can give very different values."], "caution": "Some of these results are doubtful; see the notes after them.", "substrate": {"formula": "Ba4As2O", "space_group": "I4/mmm", "lattice_lengths_A": [5.136, 5.136, 17.242], "face": "(101)", "cells_in_the_ending": 1, "outer_planes_before_relaxing": "Ba, As at 0.9 Å, Ba at 1.6 Å, As at 2.3 Å", "on_the_relaxed_bare_face": "each element's outermost atom lies at a depth of 0.0 Å for Ba, 0.9 Å for As and 3.3 Å for O", "hse06_gap_eV": 1.13, "r2scan_rvv10_gap_without_spin_orbit_coupling_eV": 0.94, "spin_orbit_coupling_included": true, "bare_ionisation_energy_eV": 2.65, "bare_electron_affinity_eV": 1.52}, "film": {"formula": "Sr2NI", "space_group": "R-3m", "lattice_lengths_A": [4.003, 4.003, 23.135], "face": "(10-14)", "cells_in_the_ending": 1, "outer_planes_before_relaxing": "Sr, NI at 0.3 Å, Sr at 0.6 Å, Sr at 3.0 Å", "on_the_relaxed_bare_face": "each element's outermost atom lies at a depth of 0.0 Å for I, 0.2 Å for Sr and 0.7 Å for N", "note": "The lattice lengths are the unstrained crystal's, and the bare levels the strained film's.", "hse06_gap_eV": 2.8, "r2scan_rvv10_gap_without_spin_orbit_coupling_eV": 2.2, "spin_orbit_coupling_included": true, "bare_ionisation_energy_eV": 4.02, "bare_electron_affinity_eV": 1.22}, "fit": "4 cells of Sr₂NI(10-14) on 3 of Ba₄As₂O(101), with [04-4-1] along [1-3-1], in 138.6 Å² and 217 atoms; the film is strained by +0.1% and −3.8% in the plane and +1.1% along its normal", "values": {"valence_offset_eV": -0.92, "conduction_offset_eV": 0.75, "work_of_separation_J_per_m2": 0.71, "shortest_distance_across_A": 2.91, "interface_dipole_eV": 0.45, "alignment": "straddling (type I), with the lower conduction edge in Ba₄As₂O and the higher valence edge in Ba₄As₂O"}, "standard_errors": {}, "definitions": {"valence_offset_eV": "The film's valence edge less the substrate's.", "conduction_offset_eV": "The film's conduction edge less the substrate's.", "work_of_separation_J_per_m2": "The energy to part the interface into two relaxed slabs, with the film still strained.", "shortest_distance_across_A": "The shortest distance between an atom of the substrate and one of the film.", "interface_dipole_eV": "How far joining raises the film's levels against the substrate's, from where a common vacuum level puts them."}, "search": ["the learned potential PET-MAD, with D3's dispersion, relaxed 32 placings of 2 pairs of endings, and has a work of separation of 0.69 J/m² for this one", "Ba₄As₂O ends, before relaxing and in one cell of its face, in Ba, As at 0.9 Å, Ba at 1.6 Å, As at 2.3 Å", "Sr₂NI ends, before relaxing and in one cell of its face, in Sr, NI at 0.3 Å, Sr at 0.6 Å, Sr at 3.0 Å"], "other_endings": ["in the same DFT with Ba₄As₂O ending in BaO, Ba at 0.9 Å, As at 1.8 Å, Ba at 2.5 Å, which ranks 0.05 J/m² behind: valence offset −0.94 eV, conduction offset +0.73 eV, dipole +0.96 eV and work of separation 0.65 J/m², with a bare ionisation energy of 2.12 eV for Ba₄As₂O and Sr–O nearest across (its joined cell's furthest atom, of I, moved 0.72 Å; less sure, for a field in a slab and the start of a reaction or of mixing)"], "bonding": "shortest distance across 2.91 Å (N–Ba, the film's atom first); contacts within 1.17 times their covalent radii and 0.7 Å of both atoms' shortest: N–Ba 2.2 per nm² at 2.91–3.20 Å, Sr–As 2.9 per nm² at 3.18–3.47 Å, I–Ba 2.9 per nm² at 3.47–3.91 Å, Sr–Ba 3.6 per nm² at 3.48–4.04 Å", "structure": {"cell_A": [[-7.704, -8.995, 0.0], [7.704, -8.995, 0.0], [0.0, 0.0, 57.6]], "symbols": "Ba O Ba As Ba As Ba Ba O Ba As Ba As Ba Ba O Ba As Ba As Ba Ba O Ba As Ba As Ba Ba O Ba As Ba As Ba Ba O Ba As Ba As Ba Ba O Ba As Ba As Ba Ba O Ba As Ba As Ba Ba O Ba As Ba As Ba Ba O Ba As Ba As Ba Ba O Ba As Ba As Ba Ba O Ba As Ba As Ba Ba O Ba As Ba As Ba Ba O Ba As Ba As Ba Ba O Ba As Ba As Ba Sr N I Sr Sr N I Sr Sr N I Sr Sr N I Sr Sr N I Sr Sr N I Sr Sr N I Sr Sr N I Sr Sr N I Sr Sr N I Sr Sr N I Sr Sr N I Sr Sr N I Sr Sr N I Sr Sr N I Sr Sr N I Sr Sr N I Sr Sr N I Sr Sr N I Sr Sr N I Sr Sr N I Sr Sr N I Sr Sr N I Sr Sr N I Sr Sr N I Sr Sr N I Sr Sr N I Sr Sr N I Sr", "substrate_atoms": 105, "positions_from_the_learned_potential_A": [[-0.0, -2.0, 6.67], [5.13, -10.3, 6.85], [-0.01, -8.03, 7.91], [0.0, -4.77, 8.68], [5.14, -11.74, 9.02], [-0.01, -0.22, 9.73], [-2.57, -6.07, 10.8], [-0.0, -3.13, 11.6], [-2.57, -3.13, 11.6], [5.14, -9.23, 12.46], [0.0, -6.11, 13.39], [-2.57, -3.86, 14.06], [0.0, -1.62, 14.73], [-2.57, -7.49, 15.66], [0.0, -4.6, 16.52], [-2.57, -4.6, 16.52], [5.14, -10.7, 17.38], [0.0, -7.57, 18.31], [-2.57, -5.33, 18.98], [-0.0, -3.09, 19.65], [-2.57, -8.96, 20.58], [-0.0, -6.06, 21.44], [-2.57, -6.06, 21.44], [-2.57, -3.17, 22.3], [5.14, -9.04, 23.23], [-2.57, -6.8, 23.9], [-0.0, -4.55, 24.57], [0.0, -1.43, 25.54], [-0.02, -7.54, 26.36], [-2.58, -7.44, 26.55], [-2.62, -4.65, 27.04], [5.11, -10.43, 28.1], [-2.63, -8.07, 29.06], [-0.09, -5.77, 29.18], [-0.23, -2.76, 29.89], [-2.57, -11.0, 6.67], [-5.14, -10.3, 6.85], [5.13, -8.03, 7.91], [-2.56, -13.76, 8.68], [-5.13, -11.74, 9.02], [-2.57, -9.22, 9.73], [2.57, -6.07, 10.8], [-2.57, -12.13, 11.6], [2.57, -3.13, 11.6], [-5.14, -9.23, 12.46], [5.14, -6.11, 13.39], [2.57, -3.86, 14.06], [-2.57, -10.62, 14.73], [2.57, -7.49, 15.66], [-2.57, -13.59, 16.52], [2.57, -4.6, 16.52], [-5.14, -10.7, 17.38], [5.14, -7.57, 18.31], [2.57, -5.33, 18.98], [-2.57, -12.08, 19.65], [2.57, -8.96, 20.58], [5.14, -6.06, 21.44], [2.57, -6.06, 21.44], [2.57, -3.17, 22.3], [-5.14, -9.04, 23.23], [2.57, -6.8, 23.9], [-2.57, -13.55, 24.57], [-2.56, -10.44, 25.53], [5.15, -7.55, 26.37], [2.56, -7.55, 26.48], [2.56, -4.55, 27.13], [-5.12, -10.44, 28.1], [2.55, -7.96, 28.98], [-2.53, -14.78, 29.15], [-2.3, -11.78, 29.87], [2.56, -11.0, 6.67], [-0.0, -10.3, 6.85], [-5.14, -8.03, 7.91], [2.57, -13.76, 8.68], [0.0, -11.74, 9.02], [2.56, -9.22, 9.73], [-0.0, -15.06, 10.8], [2.57, -12.13, 11.6], [-0.0, -12.13, 11.6], [0.0, -9.23, 12.46], [-5.14, -6.11, 13.39], [0.0, -12.86, 14.06], [2.57, -10.62, 14.73], [-0.0, -16.49, 15.66], [2.57, -13.59, 16.52], [0.0, -13.59, 16.52], [0.0, -10.7, 17.38], [-5.14, -7.57, 18.31], [-0.0, -14.33, 18.98], [2.57, -12.08, 19.65], [0.0, -17.95, 20.58], [-5.14, -6.06, 21.44], [-0.0, -15.06, 21.44], [-0.0, -12.16, 22.3], [0.0, -9.04, 23.23], [0.0, -15.79, 23.9], [2.57, -13.55, 24.57], [2.56, -10.36, 25.51], [-5.13, -7.61, 26.34], [0.02, -16.45, 26.53], [0.06, -13.63, 27.04], [0.03, -10.44, 28.06], [0.08, -17.02, 29.04], [2.59, -14.7, 29.19], [2.6, -11.67, 29.84], [4.7, -9.34, 50.73], [-1.08, -1.89, 50.26], [-1.08, -15.4, 50.93], [-3.0, -12.65, 50.22], [2.77, -11.06, 47.77], [-3.0, -12.82, 47.55], [4.7, -8.24, 47.6], [-1.07, -14.51, 47.31], [-3.0, -12.88, 44.88], [-1.07, -14.6, 44.58], [6.64, -10.1, 44.58], [4.71, -7.32, 44.27], [2.78, -5.67, 41.87], [4.71, -7.39, 41.57], [4.71, -11.88, 41.57], [6.64, -9.11, 41.26], [4.71, -7.45, 38.86], [6.63, -9.17, 38.56], [-1.07, -13.67, 38.57], [4.71, -10.89, 38.25], [2.78, -9.25, 35.89], [4.71, -10.95, 35.58], [4.72, -6.54, 35.52], [-1.07, -3.71, 35.27], [4.76, -10.96, 32.98], [2.79, -3.8, 32.91], [2.77, -8.34, 32.43], [-3.0, -14.41, 32.27], [0.85, -9.34, 50.73], [2.77, -10.89, 50.26], [2.78, -6.4, 50.93], [0.85, -3.65, 50.22], [-1.08, -11.06, 47.77], [0.85, -3.82, 47.55], [0.85, -8.24, 47.6], [2.78, -5.51, 47.31], [0.85, -3.89, 44.88], [2.78, -5.6, 44.58], [2.78, -10.1, 44.58], [0.86, -7.32, 44.27], [-1.07, -5.67, 41.87], [0.86, -7.39, 41.57], [0.86, -11.88, 41.57], [2.78, -9.11, 41.26], [0.85, -7.45, 38.86], [2.78, -9.17, 38.56], [2.78, -4.67, 38.57], [0.86, -10.89, 38.25], [-1.08, -9.23, 35.9], [0.84, -10.95, 35.59], [0.84, -6.53, 35.48], [2.79, -12.69, 35.24], [0.76, -10.97, 33.01], [-1.02, -3.61, 32.62], [-1.12, -8.36, 32.34], [0.87, -5.39, 32.21], [-6.85, -9.34, 50.73], [-4.93, -10.89, 50.26], [-4.93, -6.4, 50.93], [0.85, -12.65, 50.22], [-1.08, -2.06, 47.77], [0.85, -12.82, 47.55], [-6.85, -8.24, 47.6], [2.78, -14.51, 47.31], [0.85, -12.88, 44.88], [2.78, -14.6, 44.58], [-4.92, -10.1, 44.58], [0.86, -16.32, 44.27], [-1.07, -14.67, 41.87], [0.86, -16.38, 41.57], [0.86, -2.89, 41.57], [-4.92, -9.11, 41.26], [0.85, -16.45, 38.86], [-4.92, -9.17, 38.56], [2.78, -13.67, 38.57], [0.86, -1.89, 38.25], [6.65, -9.24, 35.89], [0.86, -1.95, 35.64], [0.87, -15.48, 35.4], [2.78, -3.77, 35.4], [0.98, -2.02, 33.11], [-1.13, -12.66, 32.7], [6.68, -8.35, 32.39], [0.88, -14.27, 32.03], [-3.0, -9.34, 50.73], [-1.08, -10.89, 50.26], [-1.08, -6.4, 50.93], [-3.0, -3.65, 50.22], [-4.93, -11.06, 47.77], [-3.0, -3.82, 47.55], [-3.0, -8.24, 47.6], [-1.07, -5.51, 47.31], [-3.0, -3.89, 44.88], [-1.07, -5.6, 44.58], [-1.07, -10.1, 44.58], [-3.0, -7.32, 44.27], [2.78, -14.67, 41.87], [-3.0, -7.39, 41.57], [-2.99, -11.88, 41.57], [-1.07, -9.11, 41.26], [-3.0, -7.45, 38.86], [-1.07, -9.17, 38.56], [-1.07, -4.67, 38.57], [-3.0, -10.89, 38.25], [-4.92, -9.22, 35.91], [-3.0, -10.95, 35.67], [-3.0, -6.48, 35.37], [-1.07, -12.72, 35.31], [-3.08, -11.03, 33.16], [2.77, -12.57, 32.57], [-4.91, -8.37, 32.22], [-2.99, -5.23, 31.91]], "relaxed_positions_A": [[-0.0, -2.0, 6.67], [5.13, -10.3, 6.85], [-0.01, -8.03, 7.91], [0.0, -4.77, 8.68], [5.14, -11.74, 9.02], [-0.01, -0.22, 9.73], [-2.57, -6.07, 10.8], [0.0, -3.13, 11.6], [-2.57, -3.13, 11.6], [5.14, -9.23, 12.46], [0.0, -6.11, 13.39], [-2.57, -3.86, 14.06], [0.0, -1.62, 14.73], [-2.57, -7.49, 15.66], [0.0, -4.6, 16.52], [-2.57, -4.6, 16.52], [5.14, -10.7, 17.38], [0.0, -7.57, 18.31], [-2.57, -5.33, 18.98], [0.0, -3.09, 19.65], [-2.57, -8.96, 20.58], [0.0, -6.06, 21.44], [-2.57, -6.06, 21.44], [-2.57, -3.17, 22.3], [5.14, -9.04, 23.23], [-2.57, -6.8, 23.9], [0.0, -4.55, 24.57], [0.02, -1.42, 25.53], [-0.02, -7.56, 26.38], [-2.58, -7.44, 26.55], [-2.59, -4.66, 27.03], [5.12, -10.45, 28.1], [-2.64, -8.06, 29.06], [-0.08, -5.78, 29.19], [-0.2, -2.77, 29.87], [-2.57, -11.0, 6.67], [-5.14, -10.3, 6.85], [5.13, -8.03, 7.91], [-2.56, -13.76, 8.68], [-5.13, -11.74, 9.02], [-2.57, -9.22, 9.73], [2.57, -6.07, 10.8], [-2.57, -12.13, 11.6], [2.57, -3.13, 11.6], [-5.14, -9.23, 12.46], [5.14, -6.11, 13.39], [2.57, -3.86, 14.06], [-2.57, -10.62, 14.73], [2.57, -7.49, 15.66], [-2.57, -13.59, 16.52], [2.57, -4.6, 16.52], [-5.14, -10.7, 17.38], [5.14, -7.57, 18.31], [2.57, -5.33, 18.98], [-2.57, -12.08, 19.65], [2.57, -8.96, 20.58], [5.14, -6.06, 21.44], [2.57, -6.06, 21.44], [2.57, -3.17, 22.3], [-5.14, -9.04, 23.23], [2.57, -6.8, 23.9], [-2.57, -13.55, 24.57], [-2.57, -10.42, 25.53], [5.16, -7.57, 26.38], [2.57, -7.44, 26.51], [2.58, -4.6, 27.11], [-5.12, -10.44, 28.08], [2.55, -7.96, 28.99], [-2.51, -14.79, 29.16], [-2.3, -11.79, 29.86], [2.56, -11.0, 6.67], [-0.0, -10.3, 6.85], [-5.14, -8.03, 7.91], [2.57, -13.76, 8.68], [0.0, -11.74, 9.02], [2.56, -9.22, 9.73], [-0.0, -15.06, 10.8], [2.57, -12.13, 11.6], [0.0, -12.13, 11.6], [0.0, -9.23, 12.46], [-5.14, -6.11, 13.39], [0.0, -12.86, 14.06], [2.57, -10.62, 14.73], [0.0, -16.49, 15.66], [2.57, -13.59, 16.52], [0.0, -13.59, 16.52], [0.0, -10.7, 17.38], [-5.14, -7.57, 18.31], [0.0, -14.33, 18.98], [2.57, -12.08, 19.65], [0.0, -17.95, 20.58], [-5.14, -6.06, 21.44], [0.0, -15.06, 21.44], [0.0, -12.16, 22.3], [0.0, -9.04, 23.23], [0.0, -15.79, 23.9], [2.57, -13.55, 24.57], [2.56, -10.38, 25.49], [-5.13, -7.61, 26.34], [0.02, -16.43, 26.54], [0.05, -13.66, 27.02], [0.04, -10.45, 28.06], [0.09, -17.02, 29.04], [2.59, -14.72, 29.21], [2.61, -11.68, 29.82], [4.7, -9.36, 50.74], [-1.08, -1.91, 50.27], [-1.08, -15.41, 50.94], [-3.01, -12.66, 50.23], [2.77, -11.08, 47.78], [-3.01, -12.83, 47.56], [4.7, -8.25, 47.61], [-1.08, -14.52, 47.32], [-3.01, -12.9, 44.89], [-1.08, -14.62, 44.59], [6.63, -10.12, 44.59], [4.7, -7.34, 44.28], [2.77, -5.69, 41.88], [4.7, -7.4, 41.58], [4.7, -11.9, 41.58], [6.63, -9.12, 41.27], [4.7, -7.47, 38.87], [6.63, -9.19, 38.57], [-1.08, -13.68, 38.58], [4.7, -10.91, 38.26], [2.77, -9.26, 35.89], [4.71, -10.96, 35.6], [4.71, -6.54, 35.52], [-1.08, -3.71, 35.27], [4.76, -10.95, 32.98], [2.78, -3.8, 32.95], [2.76, -8.34, 32.43], [-3.02, -14.4, 32.28], [0.84, -9.36, 50.74], [2.77, -10.9, 50.27], [2.77, -6.42, 50.94], [0.84, -3.67, 50.23], [-1.08, -11.08, 47.78], [0.85, -3.84, 47.56], [0.85, -8.25, 47.61], [2.78, -5.53, 47.32], [0.85, -3.9, 44.89], [2.78, -5.62, 44.59], [2.78, -10.12, 44.59], [0.85, -7.34, 44.28], [-1.08, -5.69, 41.88], [0.85, -7.4, 41.58], [0.85, -11.9, 41.58], [2.78, -9.12, 41.27], [0.85, -7.47, 38.87], [2.78, -9.19, 38.57], [2.78, -4.69, 38.58], [0.85, -10.91, 38.26], [-1.09, -9.24, 35.9], [0.84, -10.96, 35.61], [0.83, -6.53, 35.49], [2.78, -12.69, 35.23], [0.76, -10.97, 33.01], [-1.02, -3.6, 32.64], [-1.13, -8.36, 32.34], [0.85, -5.37, 32.23], [-6.86, -9.36, 50.74], [-4.94, -10.9, 50.27], [-4.93, -6.42, 50.94], [0.84, -12.66, 50.23], [-1.08, -2.08, 47.78], [0.85, -12.83, 47.56], [-6.86, -8.25, 47.61], [2.78, -14.52, 47.32], [0.85, -12.9, 44.89], [2.78, -14.62, 44.59], [-4.93, -10.12, 44.59], [0.85, -16.33, 44.28], [-1.08, -14.68, 41.88], [0.85, -16.4, 41.58], [0.85, -2.9, 41.58], [-4.93, -9.12, 41.27], [0.85, -16.46, 38.87], [-4.93, -9.19, 38.57], [2.78, -13.68, 38.58], [0.85, -1.91, 38.26], [6.64, -9.25, 35.9], [0.85, -1.96, 35.66], [0.86, -15.49, 35.4], [2.77, -3.77, 35.41], [0.96, -2.02, 33.11], [-1.14, -12.65, 32.72], [6.67, -8.34, 32.39], [0.86, -14.26, 32.02], [-3.01, -9.36, 50.74], [-1.08, -10.9, 50.27], [-1.08, -6.42, 50.94], [-3.01, -3.67, 50.23], [-4.94, -11.08, 47.78], [-3.01, -3.84, 47.56], [-3.01, -8.25, 47.61], [-1.08, -5.53, 47.32], [-3.01, -3.9, 44.89], [-1.08, -5.62, 44.59], [-1.08, -10.12, 44.59], [-3.0, -7.34, 44.28], [2.77, -14.68, 41.88], [-3.0, -7.4, 41.58], [-3.0, -11.9, 41.58], [-1.08, -9.12, 41.27], [-3.01, -7.47, 38.87], [-1.08, -9.19, 38.57], [-1.08, -4.69, 38.58], [-3.0, -10.91, 38.26], [-4.93, -9.23, 35.91], [-3.0, -10.95, 35.68], [-3.01, -6.48, 35.38], [-1.07, -12.73, 35.31], [-3.09, -11.02, 33.16], [2.77, -12.56, 32.59], [-4.92, -8.36, 32.22], [-3.01, -5.22, 31.92]], "largest_force_eV_per_A": 0.038}, "notes_on_the_results": {"warnings": ["The slab of Ba₄As₂O carries a field, by which its levels are put 0.15 eV lower at the interface than in its middle. The values are less sure for that."]}, "run_times": ["structure search with the learned potential PET-MAD and D3 (217 atoms): 320 s on 16 vCPUs (AMD EPYC).", "r²SCAN+rVV10 potentials and edges of a bulk crystal in our DFT code, 2 runs (4 to 7 atoms): 5 to 6 s each on 16 vCPUs (AMD EPYC).", "HSE06 band edges of a bulk crystal in our DFT code, 2 runs (4 to 7 atoms): 7 to 10 s each on 16 vCPUs (AMD EPYC).", "r²SCAN+rVV10 relaxation of a slab in our DFT code, 5 runs (105 to 217 atoms): 189 to 1,572 s each on 16 vCPUs (Intel Xeon).", "r²SCAN+rVV10 single point of a slab in our DFT code, 5 runs (105 to 217 atoms): 109 to 498 s each on 16 vCPUs (Intel Xeon)."]}